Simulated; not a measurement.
{"subject": "Segregation of Ti to the (11-23)[1-100] symmetric tilt boundary of Ru (hcp)", "series": ["Guests at the (11-23)[1-100] symmetric tilt boundary of Ru (hcp), in which the guest changes", "Ti at the grain boundaries of Ru (hcp), in which the boundary changes", "Ti at the (11-23)[1-100] symmetric tilt boundary of hcp metals, in which the host changes"], "method": "Plane-wave PAW r²SCAN, at a cutoff of 450 eV, with no spin–orbit coupling, zero-point energy or entropy. The periodic cell has 156 sites and one guest for every 0.83 nm² of the boundary, 9.2 Å from its images. Its size is fixed, and its second boundary, whose atoms are held, is 13.0 Å away. The learned potential PET-MAD proposed forms at the boundary from 23 starts. r²SCAN relaxed 6 of those forms, mostly the likeliest to be lowest. The perfect crystal, in a cell of 96 sites, was searched likewise. The starts had the guest both on sites and in holes, and an atom that it replaces goes to the perfect crystal. A guest beside a vacancy wasn't tried, and a large one may lie lower there. Relaxations ran to 0.015 eV/Å, looser than the program's default, on 4 k-points with a Gaussian smearing of 0.25 eV. Each energy is a single point on 25 k-points, at a smearing of 0.15 eV, with a search for lower electronic states, extrapolated to no smearing. In those the program solves a few k-points and interpolates to the rest, which isn't its default, and the search's trials take a coarser mesh. The other cells' meshes are about as dense. The other methods are such single points on r²SCAN's lowest structures, scaled to their own volume of Ru: PBEsol (360 eV, lengths × 0.9954) and RPBE (360 eV, lengths × 1.0116). Neighbours are an element's atoms up to 1.25 times as far as its nearest. A segregation energy is a form's energy less that of the guest's lowest form in the perfect crystal, so a negative one means that the boundary binds it. Whether the guest would dissolve or precipitate isn't tested.", "known_errors": "In our tests on 14 cases in metals, twice the area moved the lowest segregation energy by 0.04 eV on average (6% of the mean size, and at most 0.20 eV), and the change in the work of separation by 0.05 eV on average (5% of the mean size, and at most 0.39 eV). Harder searches on other potentials found a form over 0.05 eV lower, in the bulk or at the boundary, in none of 40 random cases, and on the faces in 1 of 40.", "lab_check": "This sort missed its lab check, of segregation energies in metals. Differences between guests' enthalpies in one metal were off by 0.43 eV, or 139% of their measured size. The median of three of our higher-energy boundaries stood for a polycrystal. Ours is the lowest site's energy at 0 K, while a measurement is made hot, and averages over many sites.", "clean_boundary": {"method": "r²SCAN", "crystal": "hcp", "disorientation_deg": 87.18, "energy_J_m2": 1.886, "excess_volume_A": 0.29, "work_of_separation_J_m2": 5.13, "roomiest_hole_radius_A": 2.09, "roomiest_hole_radius_in_the_bulk_A": 1.89, "repeat_in_coincidence_cells": 1, "found_by": "A search of 1,621 trials on interatomic potentials, ranked by the learned PET-MAD, varied the grains' slide, the boundary's number of atoms and its repeat, at the crystal's composition. r²SCAN relaxed the lowest candidates, and this is the lowest of those that ended soundly, or the simplest that ties with it."}, "in_the_perfect_crystal": [{"form": "in place of Ru", "r²SCAN": {"site_without_the_guest": {"neighbours": "12 Ru at a mean 2.67 Å", "Voronoi_volume_A3": 13.5}, "guest_to_neighbours_A": {"Ru": [2.66, 2.66, 2.66, 2.66, 2.66, 2.66, 2.72, 2.73, 2.73, 2.73, 2.73, 2.73]}, "guest_Voronoi_volume_A3": 13.8, "largest_move_of_the_host_A": 0.02, "guest_Bader_charge_e": 1.45}}], "at_the_boundary": [{"form": "in place of Ru, on the plane (the roomiest site)", "such_places_per_nm2": 3.63, "r²SCAN": {"site_without_the_guest": {"neighbours": "12 Ru at a mean 2.77 Å", "Voronoi_volume_A3": 15.4}, "guest_to_neighbours_A": {"Ru": [2.66, 2.66, 2.68, 2.69, 2.74, 2.75, 2.83, 2.83, 2.91, 2.92, 2.92, 2.92]}, "guest_Voronoi_volume_A3": 15.7, "largest_move_of_the_host_A": 0.08, "guest_Bader_charge_e": 1.47, "segregation_energy_eV": -0.82}}, {"form": "in place of Ru, 0.6 Å from the plane", "such_places_per_nm2": 7.26, "r²SCAN": {"site_without_the_guest": {"neighbours": "10 Ru at a mean 2.67 Å", "Voronoi_volume_A3": 14.6}, "guest_to_neighbours_A": {"Ru": [2.5, 2.51, 2.55, 2.64, 2.73, 2.73, 2.77, 2.8, 2.87, 2.96]}, "guest_Voronoi_volume_A3": 15.0, "largest_move_of_the_host_A": 0.15, "guest_Bader_charge_e": 1.43, "segregation_energy_eV": -0.64}}, {"form": "in place of Ru, 1.2 Å from the plane", "such_places_per_nm2": 7.26, "r²SCAN": {"site_without_the_guest": {"neighbours": "10 Ru at a mean 2.65 Å", "Voronoi_volume_A3": 14.2}, "guest_to_neighbours_A": {"Ru": [2.41, 2.58, 2.59, 2.65, 2.66, 2.68, 2.69, 2.75, 2.8, 2.93]}, "guest_Voronoi_volume_A3": 14.6, "largest_move_of_the_host_A": 0.1, "guest_Bader_charge_e": 1.41, "segregation_energy_eV": -0.44}}, {"form": "in place of Ru, 1.7 Å from the plane", "such_places_per_nm2": 7.26, "r²SCAN": {"site_without_the_guest": {"neighbours": "11 Ru at a mean 2.66 Å", "Voronoi_volume_A3": 13.8}, "guest_to_neighbours_A": {"Ru": [2.5, 2.59, 2.62, 2.64, 2.66, 2.67, 2.68, 2.69, 2.71, 2.79, 2.94]}, "guest_Voronoi_volume_A3": 14.2, "largest_move_of_the_host_A": 0.1, "guest_Bader_charge_e": 1.43, "segregation_energy_eV": -0.38}}, {"form": "in place of Ru, 2.0 Å from the plane", "such_places_per_nm2": 7.26, "r²SCAN": {"site_without_the_guest": {"neighbours": "11 Ru at a mean 2.68 Å", "Voronoi_volume_A3": 14.2}, "guest_to_neighbours_A": {"Ru": [2.46, 2.55, 2.67, 2.7, 2.72, 2.73, 2.75, 2.76, 2.77, 2.77, 2.82]}, "guest_Voronoi_volume_A3": 14.4, "largest_move_of_the_host_A": 0.08, "guest_Bader_charge_e": 1.42, "segregation_energy_eV": -0.1}}, {"form": "in place of Ru, 3.6 Å from the plane (the tightest site)", "such_places_per_nm2": 7.26, "r²SCAN": {"site_without_the_guest": {"neighbours": "12 Ru at a mean 2.67 Å", "Voronoi_volume_A3": 13.4}, "guest_to_neighbours_A": {"Ru": [2.62, 2.63, 2.63, 2.66, 2.67, 2.68, 2.69, 2.69, 2.7, 2.71, 2.76, 2.76]}, "guest_Voronoi_volume_A3": 13.6, "largest_move_of_the_host_A": 0.05, "guest_Bader_charge_e": 1.44, "segregation_energy_eV": -0.09}}], "lowest_form": {"segregation_energy_eV": {"r²SCAN": -0.82, "PBEsol": -0.86, "RPBE": -0.79}, "agreement": "The methods agree on the sign. In r²SCAN, PBEsol and RPBE the boundary binds the guest. They span 0.07 eV, or 8% of the largest."}, "cohesion": {"method": "The cell is parted at the weakest cut that was found for the clean boundary (others may be as weak) by 13 Å of vacuum, with a dipole correction, and relaxed. The change in the work of separation is the guest's energy on the faces less that in its lowest form at the boundary (Rice and Wang's measure), so a positive one strengthens it and a negative one embrittles it. This is ideal brittle parting, with no plasticity, and it matters only as far as the guest gathers there. r²SCAN relaxed 4 of the potential's forms on the faces.", "lab_check": "This sort passed its lab check, of the sign of a guest's effect on cohesion in metals. Most of those measurements are loose, and the size of the change is unchecked.", "doubts": ["Some of these results are doubtful; see the notes after them."], "with_the_guest_in_its_lowest_form_on_or_just_under_either_face": {"form": "in place of Ru, in the outermost plane of a face", "r²SCAN": {"site_without_the_guest": {"neighbours": "6 Ru at a mean 2.59 Å"}, "guest_to_neighbours_A": {"Ru": [2.47, 2.55, 2.56, 2.62, 2.7, 2.72]}, "largest_move_of_the_host_A": 0.07, "guest_Bader_charge_e": 1.26, "change_in_work_function_eV": -0.23, "segregation_energy_eV": -0.75}, "change_in_work_of_separation_eV_per_guest": {"r²SCAN": 0.08, "PBEsol": -0.05, "RPBE": 0.14}, "at_this_coverage": {"r²SCAN": {"J_m2": 0.02, "percent_of_the_clean_work": 0.3}}, "agreement": "In r²SCAN and RPBE it raises the work of separation of the boundary. In PBEsol the value is within 0.05 eV of zero. They span 0.19 eV, or 136% of the largest."}, "with_the_guest_left_where_that_cut_finds_it": "the same form", "notes_on_the_results": {"doubts": ["In r²SCAN, on the faces, the cell without the guest is magnetic, which may be an artefact."]}}, "structure": {"about": "The lowest form at the boundary, relaxed in r²SCAN, in Å, from the guest outwards. The boundary is normal to z.", "cell": [[7.025, -5.884, 0.0], [7.025, 5.884, 0.0], [0.0, 0.0, 26.038]], "atoms": "Ti 0.00 0.00 0.00; Ru 2.22 -0.87 -1.18; Ru -2.22 -0.87 1.18; Ru -1.34 1.61 1.67; Ru 1.34 1.61 -1.67; Ru -0.20 -1.76 -2.09; Ru 0.20 -1.77 2.09; Ru -0.99 0.73 -2.55; Ru 0.99 0.73 2.55; Ru 1.13 2.62 0.61; Ru -1.13 2.62 -0.61; Ru 2.49 -0.90 1.21; Ru -2.50 -0.89 -1.21; Ru 1.20 -3.26 -0.58; Ru -1.20 -3.27 0.59; Ru -1.36 -0.24 3.59; Ru 1.36 -0.24 -3.59; Ru 3.30 1.60 1.69; Ru -3.31 1.60 -1.69; Ru -0.20 3.18 -3.08; Ru 0.20 3.18 3.08; Ru -3.55 2.59 0.60; Ru 3.55 2.59 -0.59; Ru -3.69 0.73 2.56; Ru 3.69 0.73 -2.56; Ru 2.15 -2.70 -3.08; Ru -2.15 -2.70 3.08; Ru 4.69 0.13 0.00; Ru -0.97 -4.28 -1.69; Ru 0.97 -4.28 1.69; Ru -4.70 0.13 -0.01; Ru 0.98 -1.15 4.56; Ru -0.98 -1.15 -4.56; Ru -2.53 -2.70 -3.09; Ru 2.53 -2.70 3.09; Ru 3.32 -0.24 3.61; Ru -3.32 -0.23 -3.61; Ru -2.15 2.25 4.08; Ru 2.15 2.25 -4.08; Ru 0.12 5.01 1.21; Ru -0.12 5.02 -1.21; Ru 0.19 1.32 5.04; Ru -0.19 1.32 -5.04; Ru 4.50 -1.73 -2.05; Ru -4.50 -1.73 2.05; Ru 2.53 2.25 4.08; Ru -2.53 2.25 -4.08; Ru -0.18 -3.64 -4.08; Ru 0.18 -3.64 4.08; Ru 4.86 -1.74 2.03; Ru -4.87 -1.74 -2.03; Ru -3.71 -1.16 4.54; Ru 3.71 -1.16 -4.54; Ru -1.38 -2.10 5.53; Ru 1.38 -2.10 -5.53; Ru 5.66 0.72 2.56; Ru -5.66 0.73 -2.56; Ru -2.16 0.38 6.02; Ru 2.16 0.38 -6.02; Ru 2.53 0.38 6.03; Ru -2.52 0.38 -6.03; Ru -1.37 4.73 4.54; Ru 1.37 4.73 -4.54; Ru 0.97 3.78 5.53; Ru -0.97 3.78 -5.53; Ru 3.31 -2.10 5.53; Ru -3.31 -2.10 -5.54; Ru -4.49 1.31 5.04; Ru 4.49 1.31 -5.04; Ru 0.18 -0.55 7.00; Ru -0.18 -0.55 -7.01; Ru 6.05 -0.24 -3.60; Ru -6.05 -0.24 3.60; Ru 4.88 1.32 5.04; Ru -4.88 1.32 -5.04; Ru -1.37 2.86 6.51; Ru 1.37 2.86 -6.51; Ru 0.97 -3.03 6.52; Ru -0.97 -3.03 -6.52; Ru 0.96 1.93 7.49; Ru -0.96 1.93 -7.49; Ru -3.31 2.86 -6.51; Ru 3.31 2.86 6.51; Ru -0.18 -5.51 -6.02; Ru 0.18 -5.51 6.02; Ru -4.50 -0.55 7.00; Ru 4.50 -0.54 -7.00; Ru -2.15 -1.48 7.99; Ru 2.16 -1.48 -7.99; Ru -2.53 -1.48 -7.99; Ru 2.53 -1.48 7.99; Ru -4.86 -0.55 -7.00; Ru 4.87 -0.55 7.00; Ru -1.38 -3.95 7.49; Ru 1.38 -3.95 -7.49; Ru -3.72 1.93 7.49; Ru 3.72 1.93 -7.49; Ru -1.37 0.98 8.48; Ru 1.38 0.98 -8.48; Ru 0.19 4.40 7.99; Ru -0.18 4.40 -7.99; Ru -3.31 0.98 -8.48; Ru 3.31 0.99 8.48; Ru 0.17 -2.42 8.94; Ru -0.17 -2.42 -8.94; Ru 0.97 0.07 9.43; Ru -0.97 0.07 -9.43; Ru -2.17 3.47 8.94; Ru 2.17 3.47 -8.94; Ru -0.96 -4.90 -8.48; Ru 0.97 -4.90 8.48; Ru 2.51 3.47 8.94; Ru -2.51 3.47 -8.94; Ru -3.71 0.07 9.42; Ru 3.72 0.07 -9.43; Ru 0.18 2.53 9.94; Ru -0.18 2.53 -9.94; Ru -1.37 -0.90 10.46; Ru 1.37 -0.90 -10.46; Ru -2.16 -3.36 9.94; Ru 2.16 -3.36 -9.94; Ru -2.52 -3.36 -9.94; Ru 2.52 -3.36 9.94; Ru -5.65 0.07 -9.43; Ru 5.65 0.07 9.42; Ru -3.31 -0.90 -10.46; Ru 3.31 -0.90 10.46; Ru 2.18 1.57 -10.99; Ru -2.17 1.57 10.99; Ru -2.51 1.57 -10.99; Ru 2.51 1.57 10.99; Ru 0.95 -1.77 11.33; Ru -0.94 -1.77 -11.33; Ru 0.97 4.99 10.46; Ru -0.97 4.99 -10.46; Ru -0.17 -4.32 -10.99; Ru 0.17 -4.32 10.99; Ru 0.11 0.71 11.81; Ru -0.11 0.71 -11.81; Ru -3.73 -1.77 11.33; Ru 3.74 -1.77 -11.33; Ru -1.39 4.11 11.33; Ru 1.40 4.11 -11.33; Ru -4.57 0.71 11.81; Ru 4.58 0.71 -11.81; Ru -4.79 0.71 -11.81; Ru 4.80 0.71 11.81; Ru -1.21 -2.78 12.44; Ru 1.21 -2.78 -12.44; Ru 1.14 3.10 12.44; Ru -1.13 3.10 -12.44; Ru -3.47 -2.78 -12.44; Ru 3.48 -2.78 12.44; Ru -2.34 -0.31 13.02; Ru 2.34 -0.31 13.02; Ru 0.00 5.58 13.02"}, "run_times": ["relaxations with the learned potential PET-MAD, which propose the guest's sites, 3 runs (96 to 156 atoms): 78 to 215 s each on 16 vCPUs (AMD EPYC).", "r²SCAN relaxation, 12 runs (96 to 156 atoms): 79 to 924 s each on 8 vCPUs (AMD EPYC, Intel Xeon).", "r²SCAN single point, with a search for lower electronic states, in the DFT code, 2 runs (96 atoms): 659 to 1,084 s each on 8 vCPUs (AMD EPYC).", "PBEsol stresses of the perfect crystal, for its lattice, in the DFT code (2 atoms): 13 s on 16 vCPUs (AMD EPYC).", "PBEsol single point, with a search for lower electronic states, in the DFT code, 2 runs (96 atoms): 295 to 542 s each on 8 vCPUs (AMD EPYC).", "RPBE stresses of the perfect crystal, for its lattice, in the DFT code (2 atoms): 13 s on 16 vCPUs (AMD EPYC).", "RPBE single point, with a search for lower electronic states, in the DFT code, 2 runs (96 atoms): 255 to 546 s each on 8 vCPUs (AMD EPYC).", "r²SCAN single point, with a search for lower electronic states, in the DFT code, 7 runs (156 atoms): 1,100 to 2,066 s each on 16 vCPUs (AMD EPYC, Intel Xeon).", "PBEsol single point, with a search for lower electronic states, in the DFT code, 3 runs (156 atoms): 25 to 37 s each on one H200.", "RPBE single point, with a search for lower electronic states, in the DFT code, 3 runs (156 atoms): 26 to 47 s each on one H200.", "r²SCAN relaxation, 5 runs (156 to 157 atoms): 44 to 75 s each on one H200.", "r²SCAN relaxation, in which at least one calculation stopped for want of memory: 1,127 s on 16 vCPUs (AMD EPYC).", "r²SCAN relaxation (156 atoms): 607 s on 32 vCPUs (AMD EPYC).", "r²SCAN single point, with a search for lower electronic states, in the DFT code (156 atoms): 240 s on one H200.", "r²SCAN single point, with a search for lower electronic states, in the DFT code, 2 runs (156 atoms): 220 to 415 s each on one H100.", "PBEsol single point, with a search for lower electronic states, in the DFT code (156 atoms): 41 s on one H100.", "RPBE single point, with a search for lower electronic states, in the DFT code (156 atoms): 44 s on one H100."]}